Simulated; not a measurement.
{"series": "Thermal ALD from Co(CH2CHCH2)(CO)3 and Si2H6", "what_changes": "the film or its face", "about": "These values are gathered from the members' own records, and the series may have further members that aren't given here. A pair of members is compared in the methods that have both. The methods disagree on it if two put it in opposite orders, each by more than any stated margin, and it's otherwise too close to tell if one is within that margin. Signs are counted likewise. A percentage is null where the mean size is within the margin. Agreement between methods doesn't show that they're right.", "quantities": [{"quantity": "the lowest temperature at which the precursor by itself goes on depositing its metal, or a carbide, nitride, oxide or phosphide of it, in K", "methods_and_checks": ["Our own mean-field simulations of thermal ALD on one face of the film, every 25 °C from 50 to 650 °C, with rate constants from plane-wave DFT: rev-vdW-DF2's structures and vibrations, and each functional's single points. Doses are 10 Pa of the precursor for 2 s and 100 Pa of each co-reactant for 10 s. optB88-vdW is close kin to rev-vdW-DF2, and RPBE has no dispersion, which can give a molecule a false barrier to landing. The model has only the film's own surface and buries free carbon only where a quantity says so, so it can miss the decomposition that ends a real window. It assumes that by-products never return, so that an uphill cycle can run, that a dose of Si or B limits itself, and that just one layer of a compound film can react in a cycle, and mixes freely. It also assumes that H and a co-reactant's own species don't crowd the precursor's, though in DFT's layers they do. Many windows rest on that, so a note gives rev-vdW-DF2's value with shared crowding where it differs. Each cycle has its own list of steps, whose choice can change a carbon-bearing precursor's growth hundreds of times, and decide whether there is any. A full layer can jam, since a step's products need their whole size in it, which can give a false lack of growth. Growth can be very sensitive to those sizes: making one residue 7% smaller cut one cycle's a hundredfold, and giving fragments that differ only in H their own sizes, in place of one, moved some onsets by over 200 K, in several functionals alike. Growth counts as the film's where it's near its composition, the precursor doesn't go on depositing with its residues, and no one foreign solid stays favoured, with over one atom a nm² of its foreign elements on the face, through all the doses (in unlimited growth, the precursor's) of the last cycle, or of most of the last ones where they swing. One usually is after some dose, so a real film may be impure. Growth doesn't count as self-limited where a longer dose of the precursor, or of a co-reactant with Al or Zn, was found to raise the deposit steeply, to several layers. All four functionals put every checked deposition from a halide, a carbonyl or RuO4 too far uphill, by about half of its enthalpy's mean size, so a lack of growth, or etching, may be false even where they agree. This model missed our pass mark against published processes (70% of each outcome right, and temperatures within 50 K, better than guessing their median and 75% in order). So did an earlier version, whose cases guided its changes. It ran at its own doses, on flat faces, and is fitted to no case, but wasn't built blind to any. Growth counted, self-limited or not, at any temperature that the paper tried, unless one foreign solid stayed favoured. The figures are rev-vdW-DF2's. Its new cases are too few for a pass. Of 6 processes that grew the metal, it grew it in 3, but all of those are just old cases with one more dose. In 6 that grew an oxide or a nitride, it grew no metal, but nothing else either. For 7 precursors, its temperatures of decomposition were a mean 219 K from the published ones (42% of the absolute temperature; +162 K with its sign), or 120 K (23%; +40 K) if their carbon can become graphite, against 85 K for guessing their median. Many of the published ones are only upper bounds, and one is disputed. On the old cases, which are no test of the changes, it grew the metal in 19 of the 24 that did (RPBE in 4, and rev-vdW-DF2 in 2 if every adsorbate crowds every other), and wrongly in 3 of the 11 that didn't. It was off by 78 K (16%; +58 K) in 18 lowest reported temperatures of growth, against 47 K for guessing, and by 267 K (50%; +255 K) in 8 of decomposition, or 126 K (24%; +37 K) with graphite, against 86 K. Temperatures outside 50 to 650 °C count as those ends, and without graphite 9 of the 15 precursors didn't decompose below 650 °C. Most of the processes that grew the metal burn the ligands of Ru, Rh or Ir, and none confirms the model's growth from a chloride, or of a silicide or an aluminide. The model also missed our pass mark on published processes for Co, Cu, Ni, Pt, W and four nitrides, with no silicide or aluminide among them. They were listed beforehand, but the model was then changed after runs on closely related cycles, and a few weren't calculated. In rev-vdW-DF2 it grew the metal in 13 of 15 that did (7 if every adsorbate crowds every other, and 4 in RPBE), though two of those were only a Cu precursor's own decomposition. The count stayed at 13 until more of nitrogen's steps were added, which made it 14, but that came after these results had been seen, so the gain is no test. It grew the metal in just 2 of 12 more that had been set aside as poorer tests. It grew a conducting nitride in 2 of 10 that did, and only from 450 °C. Of 28 that gave an oxide, another nitride or nothing, it wrongly grew the conductor in 11 (4 with that crowding), and nothing in 14. With O₂ or O₃ as the only co-reactant, all 12 processes of Co, Cu, Ni and W really gave oxides, but it gave the metal in 7. It was off by a mean 122 K (23% of the absolute temperature; +89 K with its sign) in 11 lowest reported temperatures of growth, most of all on the nitrides, against 79 K for guessing their median. In 11 temperatures of decomposition, many only bounds and none on Cu or Ni, it was off by 264 K (51%; +264 K), or 135 K (26%; +84 K) with graphite, against 66 K. Those figures count as 650 °C the 2 that didn't grow below that, and the 7 that didn't decompose (1 with graphite)."], "members": [{"member": "CoSi(100)", "note": "With shared crowding, 448 K. Any metal from the precursor by itself grows at this compound face's rates, though it would soon cover the face, so such growth may be false. The precursor's carbon has no sink in the model's main runs, so any that stays shuts the face, and limits the growth by assumption. A lack of deposition by the precursor alone, or a window's upper end, is therefore no sign that it's stable. In the other limit, if its carbon can also become graphite with no barrier, which may be too easy, the precursor alone first goes on depositing at 200 °C in rev-vdW-DF2. Only bare C atoms and chains become graphite, so any other fragments can jam the face, and delay that by over 100 K.", "rev-vdW-DF2": 548.0, "r²SCAN+rVV10": 673.0, "optB88-vdW": 473.0, "RPBE": 548.0}, {"member": "CoSi₂(110)", "note": "No temperature can be given in rev-vdW-DF2, r²SCAN+rVV10, optB88-vdW and RPBE. With shared crowding, 773 K. The precursor's carbon has no sink in the model's main runs, so any that stays shuts the face, and limits the growth by assumption. A lack of deposition by the precursor alone, or a window's upper end, is therefore no sign that it's stable. In the other limit, if its carbon can also become graphite with no barrier, which may be too easy, the precursor alone first goes on depositing at 475 °C in rev-vdW-DF2. Only bare C atoms and chains become graphite, so any other fragments can jam the face, and delay that by over 100 K."}, {"member": "CoSi₂(111)", "note": "No temperature can be given in RPBE. With shared crowding, 548 K. Any metal from the precursor by itself grows at this compound face's rates, though it would soon cover the face, so such growth may be false. The precursor's carbon has no sink in the model's main runs, so any that stays shuts the face, and limits the growth by assumption. A lack of deposition by the precursor alone, or a window's upper end, is therefore no sign that it's stable. In the other limit, if its carbon can also become graphite with no barrier, which may be too easy, the precursor alone first goes on depositing at 250 °C in rev-vdW-DF2. Only bare C atoms and chains become graphite, so any other fragments can jam the face, and delay that by over 100 K.", "rev-vdW-DF2": 523.0, "optB88-vdW": 573.0}]}, {"quantity": "the lowest temperature at which one dose of the precursor by itself leaves a C atom a nm² in broken ligands, in K", "methods_and_checks": ["Our own mean-field simulations of thermal ALD on one face of the film, every 25 °C from 50 to 650 °C, with rate constants from plane-wave DFT: rev-vdW-DF2's structures and vibrations, and each functional's single points. Doses are 10 Pa of the precursor for 2 s and 100 Pa of each co-reactant for 10 s. optB88-vdW is close kin to rev-vdW-DF2, and RPBE has no dispersion, which can give a molecule a false barrier to landing. The model has only the film's own surface and buries free carbon only where a quantity says so, so it can miss the decomposition that ends a real window. It assumes that by-products never return, so that an uphill cycle can run, that a dose of Si or B limits itself, and that just one layer of a compound film can react in a cycle, and mixes freely. It also assumes that H and a co-reactant's own species don't crowd the precursor's, though in DFT's layers they do. Many windows rest on that, so a note gives rev-vdW-DF2's value with shared crowding where it differs. Each cycle has its own list of steps, whose choice can change a carbon-bearing precursor's growth hundreds of times, and decide whether there is any. A full layer can jam, since a step's products need their whole size in it, which can give a false lack of growth. Growth can be very sensitive to those sizes: making one residue 7% smaller cut one cycle's a hundredfold, and giving fragments that differ only in H their own sizes, in place of one, moved some onsets by over 200 K, in several functionals alike. Growth counts as the film's where it's near its composition, the precursor doesn't go on depositing with its residues, and no one foreign solid stays favoured, with over one atom a nm² of its foreign elements on the face, through all the doses (in unlimited growth, the precursor's) of the last cycle, or of most of the last ones where they swing. One usually is after some dose, so a real film may be impure. Growth doesn't count as self-limited where a longer dose of the precursor, or of a co-reactant with Al or Zn, was found to raise the deposit steeply, to several layers. All four functionals put every checked deposition from a halide, a carbonyl or RuO4 too far uphill, by about half of its enthalpy's mean size, so a lack of growth, or etching, may be false even where they agree. This model missed our pass mark against published processes (70% of each outcome right, and temperatures within 50 K, better than guessing their median and 75% in order). So did an earlier version, whose cases guided its changes. It ran at its own doses, on flat faces, and is fitted to no case, but wasn't built blind to any. Growth counted, self-limited or not, at any temperature that the paper tried, unless one foreign solid stayed favoured. The figures are rev-vdW-DF2's. Its new cases are too few for a pass. Of 6 processes that grew the metal, it grew it in 3, but all of those are just old cases with one more dose. In 6 that grew an oxide or a nitride, it grew no metal, but nothing else either. For 7 precursors, its temperatures of decomposition were a mean 219 K from the published ones (42% of the absolute temperature; +162 K with its sign), or 120 K (23%; +40 K) if their carbon can become graphite, against 85 K for guessing their median. Many of the published ones are only upper bounds, and one is disputed. On the old cases, which are no test of the changes, it grew the metal in 19 of the 24 that did (RPBE in 4, and rev-vdW-DF2 in 2 if every adsorbate crowds every other), and wrongly in 3 of the 11 that didn't. It was off by 78 K (16%; +58 K) in 18 lowest reported temperatures of growth, against 47 K for guessing, and by 267 K (50%; +255 K) in 8 of decomposition, or 126 K (24%; +37 K) with graphite, against 86 K. Temperatures outside 50 to 650 °C count as those ends, and without graphite 9 of the 15 precursors didn't decompose below 650 °C. Most of the processes that grew the metal burn the ligands of Ru, Rh or Ir, and none confirms the model's growth from a chloride, or of a silicide or an aluminide. The model also missed our pass mark on published processes for Co, Cu, Ni, Pt, W and four nitrides, with no silicide or aluminide among them. They were listed beforehand, but the model was then changed after runs on closely related cycles, and a few weren't calculated. In rev-vdW-DF2 it grew the metal in 13 of 15 that did (7 if every adsorbate crowds every other, and 4 in RPBE), though two of those were only a Cu precursor's own decomposition. The count stayed at 13 until more of nitrogen's steps were added, which made it 14, but that came after these results had been seen, so the gain is no test. It grew the metal in just 2 of 12 more that had been set aside as poorer tests. It grew a conducting nitride in 2 of 10 that did, and only from 450 °C. Of 28 that gave an oxide, another nitride or nothing, it wrongly grew the conductor in 11 (4 with that crowding), and nothing in 14. With O₂ or O₃ as the only co-reactant, all 12 processes of Co, Cu, Ni and W really gave oxides, but it gave the metal in 7. It was off by a mean 122 K (23% of the absolute temperature; +89 K with its sign) in 11 lowest reported temperatures of growth, most of all on the nitrides, against 79 K for guessing their median. In 11 temperatures of decomposition, many only bounds and none on Cu or Ni, it was off by 264 K (51%; +264 K), or 135 K (26%; +84 K) with graphite, against 66 K. Those figures count as 650 °C the 2 that didn't grow below that, and the 7 that didn't decompose (1 with graphite)."], "members": [{"member": "CoSi(100)", "note": "With shared crowding, 423 K. Any metal from the precursor by itself grows at this compound face's rates, though it would soon cover the face, so such growth may be false. The precursor's carbon has no sink in the model's main runs, so any that stays shuts the face, and limits the growth by assumption. A lack of deposition by the precursor alone, or a window's upper end, is therefore no sign that it's stable. In the other limit, if its carbon can also become graphite with no barrier, which may be too easy, the precursor alone first goes on depositing at 200 °C in rev-vdW-DF2. Only bare C atoms and chains become graphite, so any other fragments can jam the face, and delay that by over 100 K.", "rev-vdW-DF2": 398.0, "r²SCAN+rVV10": 423.0, "optB88-vdW": 398.0, "RPBE": 398.0}, {"member": "CoSi₂(110)", "note": "None up to 923 K in RPBE. Perhaps lower in rev-vdW-DF2, r²SCAN+rVV10 and optB88-vdW. The precursor's carbon has no sink in the model's main runs, so any that stays shuts the face, and limits the growth by assumption. A lack of deposition by the precursor alone, or a window's upper end, is therefore no sign that it's stable. In the other limit, if its carbon can also become graphite with no barrier, which may be too easy, the precursor alone first goes on depositing at 475 °C in rev-vdW-DF2. Only bare C atoms and chains become graphite, so any other fragments can jam the face, and delay that by over 100 K.", "rev-vdW-DF2": 323.0, "r²SCAN+rVV10": 323.0, "optB88-vdW": 323.0}, {"member": "CoSi₂(111)", "note": "None up to 923 K in RPBE. Perhaps lower in rev-vdW-DF2, r²SCAN+rVV10 and optB88-vdW. Any metal from the precursor by itself grows at this compound face's rates, though it would soon cover the face, so such growth may be false. The precursor's carbon has no sink in the model's main runs, so any that stays shuts the face, and limits the growth by assumption. A lack of deposition by the precursor alone, or a window's upper end, is therefore no sign that it's stable. In the other limit, if its carbon can also become graphite with no barrier, which may be too easy, the precursor alone first goes on depositing at 250 °C in rev-vdW-DF2. Only bare C atoms and chains become graphite, so any other fragments can jam the face, and delay that by over 100 K.", "rev-vdW-DF2": 323.0, "r²SCAN+rVV10": 323.0, "optB88-vdW": 323.0}], "agreement": {"margin": 25.0, "all methods but RPBE": {"on_each_member's_sign": {"agree": 3, "disagree": 0}, "on_each_pair's_order": {"agree": 2, "disagree": 0, "too_close_to_tell": 1}}, "all methods": {"on_each_member's_sign": {"agree": 3, "disagree": 0}, "on_each_pair's_order": {"agree": 2, "disagree": 0, "too_close_to_tell": 1}}, "r²SCAN+rVV10 against rev-vdW-DF2": {"on_each_member's_sign": {"agree": 3, "disagree": 0}, "on_each_pair's_order": {"agree": 2, "disagree": 0, "too_close_to_tell": 1}, "mean_difference": 8.33, "mean_absolute_difference_as_percent_of_the_mean_size": 2.4, "mean_absolute_difference_in_changes_between_members_as_percent_of_their_mean_size": 33.3}, "optB88-vdW against rev-vdW-DF2": {"on_each_member's_sign": {"agree": 3, "disagree": 0}, "on_each_pair's_order": {"agree": 2, "disagree": 0, "too_close_to_tell": 1}, "mean_difference": 0.0, "mean_absolute_difference_as_percent_of_the_mean_size": 0.0, "mean_absolute_difference_in_changes_between_members_as_percent_of_their_mean_size": 0.0}}}, {"quantity": "the lowest temperature at which the precursor by itself goes on depositing if its carbon can also become graphite with no barrier, in K", "methods_and_checks": ["Our own mean-field simulations of thermal ALD on one face of the film, every 25 °C from 50 to 650 °C, with rate constants from plane-wave DFT: rev-vdW-DF2's structures and vibrations, and each functional's single points. Doses are 10 Pa of the precursor for 2 s and 100 Pa of each co-reactant for 10 s. optB88-vdW is close kin to rev-vdW-DF2, and RPBE has no dispersion, which can give a molecule a false barrier to landing. The model has only the film's own surface and buries free carbon only where a quantity says so, so it can miss the decomposition that ends a real window. It assumes that by-products never return, so that an uphill cycle can run, that a dose of Si or B limits itself, and that just one layer of a compound film can react in a cycle, and mixes freely. It also assumes that H and a co-reactant's own species don't crowd the precursor's, though in DFT's layers they do. Many windows rest on that, so a note gives rev-vdW-DF2's value with shared crowding where it differs. Each cycle has its own list of steps, whose choice can change a carbon-bearing precursor's growth hundreds of times, and decide whether there is any. A full layer can jam, since a step's products need their whole size in it, which can give a false lack of growth. Growth can be very sensitive to those sizes: making one residue 7% smaller cut one cycle's a hundredfold, and giving fragments that differ only in H their own sizes, in place of one, moved some onsets by over 200 K, in several functionals alike. Growth counts as the film's where it's near its composition, the precursor doesn't go on depositing with its residues, and no one foreign solid stays favoured, with over one atom a nm² of its foreign elements on the face, through all the doses (in unlimited growth, the precursor's) of the last cycle, or of most of the last ones where they swing. One usually is after some dose, so a real film may be impure. Growth doesn't count as self-limited where a longer dose of the precursor, or of a co-reactant with Al or Zn, was found to raise the deposit steeply, to several layers. All four functionals put every checked deposition from a halide, a carbonyl or RuO4 too far uphill, by about half of its enthalpy's mean size, so a lack of growth, or etching, may be false even where they agree. This model missed our pass mark against published processes (70% of each outcome right, and temperatures within 50 K, better than guessing their median and 75% in order). So did an earlier version, whose cases guided its changes. It ran at its own doses, on flat faces, and is fitted to no case, but wasn't built blind to any. Growth counted, self-limited or not, at any temperature that the paper tried, unless one foreign solid stayed favoured. The figures are rev-vdW-DF2's. Its new cases are too few for a pass. Of 6 processes that grew the metal, it grew it in 3, but all of those are just old cases with one more dose. In 6 that grew an oxide or a nitride, it grew no metal, but nothing else either. For 7 precursors, its temperatures of decomposition were a mean 219 K from the published ones (42% of the absolute temperature; +162 K with its sign), or 120 K (23%; +40 K) if their carbon can become graphite, against 85 K for guessing their median. Many of the published ones are only upper bounds, and one is disputed. On the old cases, which are no test of the changes, it grew the metal in 19 of the 24 that did (RPBE in 4, and rev-vdW-DF2 in 2 if every adsorbate crowds every other), and wrongly in 3 of the 11 that didn't. It was off by 78 K (16%; +58 K) in 18 lowest reported temperatures of growth, against 47 K for guessing, and by 267 K (50%; +255 K) in 8 of decomposition, or 126 K (24%; +37 K) with graphite, against 86 K. Temperatures outside 50 to 650 °C count as those ends, and without graphite 9 of the 15 precursors didn't decompose below 650 °C. Most of the processes that grew the metal burn the ligands of Ru, Rh or Ir, and none confirms the model's growth from a chloride, or of a silicide or an aluminide. The model also missed our pass mark on published processes for Co, Cu, Ni, Pt, W and four nitrides, with no silicide or aluminide among them. They were listed beforehand, but the model was then changed after runs on closely related cycles, and a few weren't calculated. In rev-vdW-DF2 it grew the metal in 13 of 15 that did (7 if every adsorbate crowds every other, and 4 in RPBE), though two of those were only a Cu precursor's own decomposition. The count stayed at 13 until more of nitrogen's steps were added, which made it 14, but that came after these results had been seen, so the gain is no test. It grew the metal in just 2 of 12 more that had been set aside as poorer tests. It grew a conducting nitride in 2 of 10 that did, and only from 450 °C. Of 28 that gave an oxide, another nitride or nothing, it wrongly grew the conductor in 11 (4 with that crowding), and nothing in 14. With O₂ or O₃ as the only co-reactant, all 12 processes of Co, Cu, Ni and W really gave oxides, but it gave the metal in 7. It was off by a mean 122 K (23% of the absolute temperature; +89 K with its sign) in 11 lowest reported temperatures of growth, most of all on the nitrides, against 79 K for guessing their median. In 11 temperatures of decomposition, many only bounds and none on Cu or Ni, it was off by 264 K (51%; +264 K), or 135 K (26%; +84 K) with graphite, against 66 K. Those figures count as 650 °C the 2 that didn't grow below that, and the 7 that didn't decompose (1 with graphite)."], "members": [{"member": "CoSi(100)", "note": "With shared crowding, 423 K. Any metal from the precursor by itself grows at this compound face's rates, though it would soon cover the face, so such growth may be false. The precursor's carbon has no sink in the model's main runs, so any that stays shuts the face, and limits the growth by assumption. A lack of deposition by the precursor alone, or a window's upper end, is therefore no sign that it's stable. In the other limit, if its carbon can also become graphite with no barrier, which may be too easy, the precursor alone first goes on depositing at 200 °C in rev-vdW-DF2. Only bare C atoms and chains become graphite, so any other fragments can jam the face, and delay that by over 100 K.", "rev-vdW-DF2": 473.0, "optB88-vdW": 473.0, "RPBE": 523.0}, {"member": "CoSi₂(110)", "note": "No temperature can be given in RPBE. With shared crowding, none. The precursor's carbon has no sink in the model's main runs, so any that stays shuts the face, and limits the growth by assumption. A lack of deposition by the precursor alone, or a window's upper end, is therefore no sign that it's stable. In the other limit, if its carbon can also become graphite with no barrier, which may be too easy, the precursor alone first goes on depositing at 475 °C in rev-vdW-DF2. Only bare C atoms and chains become graphite, so any other fragments can jam the face, and delay that by over 100 K.", "rev-vdW-DF2": 748.0, "r²SCAN+rVV10": 798.0, "optB88-vdW": 723.0}, {"member": "CoSi₂(111)", "note": "No temperature can be given in RPBE. With shared crowding, 548 K. Any metal from the precursor by itself grows at this compound face's rates, though it would soon cover the face, so such growth may be false. The precursor's carbon has no sink in the model's main runs, so any that stays shuts the face, and limits the growth by assumption. A lack of deposition by the precursor alone, or a window's upper end, is therefore no sign that it's stable. In the other limit, if its carbon can also become graphite with no barrier, which may be too easy, the precursor alone first goes on depositing at 250 °C in rev-vdW-DF2. Only bare C atoms and chains become graphite, so any other fragments can jam the face, and delay that by over 100 K.", "rev-vdW-DF2": 523.0, "optB88-vdW": 573.0}]}, {"quantity": "the width of the film's window of self-limited growth up to 400 °C, in K (25 for each temperature in it)", "methods_and_checks": ["Our own mean-field simulations of thermal ALD on one face of the film, every 25 °C from 50 to 650 °C, with rate constants from plane-wave DFT: rev-vdW-DF2's structures and vibrations, and each functional's single points. Doses are 10 Pa of the precursor for 2 s and 100 Pa of each co-reactant for 10 s. optB88-vdW is close kin to rev-vdW-DF2, and RPBE has no dispersion, which can give a molecule a false barrier to landing. The model has only the film's own surface and buries free carbon only where a quantity says so, so it can miss the decomposition that ends a real window. It assumes that by-products never return, so that an uphill cycle can run, that a dose of Si or B limits itself, and that just one layer of a compound film can react in a cycle, and mixes freely. It also assumes that H and a co-reactant's own species don't crowd the precursor's, though in DFT's layers they do. Many windows rest on that, so a note gives rev-vdW-DF2's value with shared crowding where it differs. Each cycle has its own list of steps, whose choice can change a carbon-bearing precursor's growth hundreds of times, and decide whether there is any. A full layer can jam, since a step's products need their whole size in it, which can give a false lack of growth. Growth can be very sensitive to those sizes: making one residue 7% smaller cut one cycle's a hundredfold, and giving fragments that differ only in H their own sizes, in place of one, moved some onsets by over 200 K, in several functionals alike. Growth counts as the film's where it's near its composition, the precursor doesn't go on depositing with its residues, and no one foreign solid stays favoured, with over one atom a nm² of its foreign elements on the face, through all the doses (in unlimited growth, the precursor's) of the last cycle, or of most of the last ones where they swing. One usually is after some dose, so a real film may be impure. Growth doesn't count as self-limited where a longer dose of the precursor, or of a co-reactant with Al or Zn, was found to raise the deposit steeply, to several layers. All four functionals put every checked deposition from a halide, a carbonyl or RuO4 too far uphill, by about half of its enthalpy's mean size, so a lack of growth, or etching, may be false even where they agree. This model missed our pass mark against published processes (70% of each outcome right, and temperatures within 50 K, better than guessing their median and 75% in order). So did an earlier version, whose cases guided its changes. It ran at its own doses, on flat faces, and is fitted to no case, but wasn't built blind to any. Growth counted, self-limited or not, at any temperature that the paper tried, unless one foreign solid stayed favoured. The figures are rev-vdW-DF2's. Its new cases are too few for a pass. Of 6 processes that grew the metal, it grew it in 3, but all of those are just old cases with one more dose. In 6 that grew an oxide or a nitride, it grew no metal, but nothing else either. For 7 precursors, its temperatures of decomposition were a mean 219 K from the published ones (42% of the absolute temperature; +162 K with its sign), or 120 K (23%; +40 K) if their carbon can become graphite, against 85 K for guessing their median. Many of the published ones are only upper bounds, and one is disputed. On the old cases, which are no test of the changes, it grew the metal in 19 of the 24 that did (RPBE in 4, and rev-vdW-DF2 in 2 if every adsorbate crowds every other), and wrongly in 3 of the 11 that didn't. It was off by 78 K (16%; +58 K) in 18 lowest reported temperatures of growth, against 47 K for guessing, and by 267 K (50%; +255 K) in 8 of decomposition, or 126 K (24%; +37 K) with graphite, against 86 K. Temperatures outside 50 to 650 °C count as those ends, and without graphite 9 of the 15 precursors didn't decompose below 650 °C. Most of the processes that grew the metal burn the ligands of Ru, Rh or Ir, and none confirms the model's growth from a chloride, or of a silicide or an aluminide. The model also missed our pass mark on published processes for Co, Cu, Ni, Pt, W and four nitrides, with no silicide or aluminide among them. They were listed beforehand, but the model was then changed after runs on closely related cycles, and a few weren't calculated. In rev-vdW-DF2 it grew the metal in 13 of 15 that did (7 if every adsorbate crowds every other, and 4 in RPBE), though two of those were only a Cu precursor's own decomposition. The count stayed at 13 until more of nitrogen's steps were added, which made it 14, but that came after these results had been seen, so the gain is no test. It grew the metal in just 2 of 12 more that had been set aside as poorer tests. It grew a conducting nitride in 2 of 10 that did, and only from 450 °C. Of 28 that gave an oxide, another nitride or nothing, it wrongly grew the conductor in 11 (4 with that crowding), and nothing in 14. With O₂ or O₃ as the only co-reactant, all 12 processes of Co, Cu, Ni and W really gave oxides, but it gave the metal in 7. It was off by a mean 122 K (23% of the absolute temperature; +89 K with its sign) in 11 lowest reported temperatures of growth, most of all on the nitrides, against 79 K for guessing their median. In 11 temperatures of decomposition, many only bounds and none on Cu or Ni, it was off by 264 K (51%; +264 K), or 135 K (26%; +84 K) with graphite, against 66 K. Those figures count as 650 °C the 2 that didn't grow below that, and the 7 that didn't decompose (1 with graphite)."], "members": [{"member": "CoSi(100)", "note": "Any metal from the precursor by itself grows at this compound face's rates, though it would soon cover the face, so such growth may be false. The precursor's carbon has no sink in the model's main runs, so any that stays shuts the face, and limits the growth by assumption. A lack of deposition by the precursor alone, or a window's upper end, is therefore no sign that it's stable. In the other limit, if its carbon can also become graphite with no barrier, which may be too easy, the precursor alone first goes on depositing at 200 °C in rev-vdW-DF2. Only bare C atoms and chains become graphite, so any other fragments can jam the face, and delay that by over 100 K. Growth counts as self-limited at 375 to 525 °C in RPBE, though it's unlimited at a lower temperature. Only thresholds tell the two apart, so it may still rise in step with the dose. ", "rev-vdW-DF2": 0.0, "r²SCAN+rVV10": 0.0, "optB88-vdW": 0.0, "RPBE": 0.0}, {"member": "CoSi₂(110)", "note": "The precursor's carbon has no sink in the model's main runs, so any that stays shuts the face, and limits the growth by assumption. A lack of deposition by the precursor alone, or a window's upper end, is therefore no sign that it's stable. In the other limit, if its carbon can also become graphite with no barrier, which may be too easy, the precursor alone first goes on depositing at 475 °C in rev-vdW-DF2. Only bare C atoms and chains become graphite, so any other fragments can jam the face, and delay that by over 100 K.", "rev-vdW-DF2": 0.0, "r²SCAN+rVV10": 0.0, "optB88-vdW": 0.0, "RPBE": 0.0}, {"member": "CoSi₂(111)", "note": "Any metal from the precursor by itself grows at this compound face's rates, though it would soon cover the face, so such growth may be false. The precursor's carbon has no sink in the model's main runs, so any that stays shuts the face, and limits the growth by assumption. A lack of deposition by the precursor alone, or a window's upper end, is therefore no sign that it's stable. In the other limit, if its carbon can also become graphite with no barrier, which may be too easy, the precursor alone first goes on depositing at 250 °C in rev-vdW-DF2. Only bare C atoms and chains become graphite, so any other fragments can jam the face, and delay that by over 100 K. In rev-vdW-DF2 at 400 °C a dose converts or removes nearly all of the main solid in the one layer within reach, so with a deeper reach it might go on.", "rev-vdW-DF2": 0.0, "r²SCAN+rVV10": 0.0, "optB88-vdW": 0.0, "RPBE": 0.0}], "agreement": {"margin": 25.0, "all methods but RPBE": {"on_each_member's_sign": {"agree": 0, "disagree": 0, "too_close_to_tell": 3}, "on_each_pair's_order": {"agree": 0, "disagree": 0, "too_close_to_tell": 3}}, "all methods": {"on_each_member's_sign": {"agree": 0, "disagree": 0, "too_close_to_tell": 3}, "on_each_pair's_order": {"agree": 0, "disagree": 0, "too_close_to_tell": 3}}, "r²SCAN+rVV10 against rev-vdW-DF2": {"on_each_member's_sign": {"agree": 0, "disagree": 0, "too_close_to_tell": 3}, "on_each_pair's_order": {"agree": 0, "disagree": 0, "too_close_to_tell": 3}, "mean_difference": 0.0, "mean_absolute_difference_as_percent_of_the_mean_size": null, "mean_absolute_difference_in_changes_between_members_as_percent_of_their_mean_size": null}, "optB88-vdW against rev-vdW-DF2": {"on_each_member's_sign": {"agree": 0, "disagree": 0, "too_close_to_tell": 3}, "on_each_pair's_order": {"agree": 0, "disagree": 0, "too_close_to_tell": 3}, "mean_difference": 0.0, "mean_absolute_difference_as_percent_of_the_mean_size": null, "mean_absolute_difference_in_changes_between_members_as_percent_of_their_mean_size": null}, "RPBE against rev-vdW-DF2": {"on_each_member's_sign": {"agree": 0, "disagree": 0, "too_close_to_tell": 3}, "on_each_pair's_order": {"agree": 0, "disagree": 0, "too_close_to_tell": 3}, "mean_difference": 0.0, "mean_absolute_difference_as_percent_of_the_mean_size": null, "mean_absolute_difference_in_changes_between_members_as_percent_of_their_mean_size": null}}}]}